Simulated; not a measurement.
{"formula": "Ti3CrIr2", "space_group": "Cmmm", "property": "Bader charges", "method": {"name": "r²SCAN, with Bader's analysis of the density", "program": "our DFT code", "known_error": "In our tests on over 100 crystals, our DFT code's and VASP's mean charges of an element differed by 0.01 e in the median, and by about 0.3 e at most, in perchlorates, where our DFT code's match a calculation with all the electrons."}, "notes": ["Sites are numbered by element in the order of the structure's list, and are given only where an element's atoms differ by 0.05 e or more.", "A Bader charge is not an oxidation state: in a salt it's usually smaller, and in an alloy it also counts how the atoms share the space.", "Our own script averages the atoms' charges, and gives any maximum of the density on a bond between two like atoms of a non-metal or metalloid to those atoms.", "Electrons between the atoms, as in an electride, count as an atom's unless the density has a maximum there.", "The values leave out spin–orbit coupling."], "structure": {"cell": {"a": 4.371, "b": 12.94, "c": 3.044}, "sites": [["Ti", "2a", 0, 0, 0], ["Ti", "4i", 0, 0.3417, 0], ["Cr", "2c", 0.5, 0, 0.5], ["Ir", "4j", 0, 0.1674, 0.5]], "relaxed_in": "r²SCAN", "starting_structure": "a guess, made by putting other elements into another crystal's structure, and relaxing or resizing it with learned potentials"}, "values": {"mean_charges_e": {"Ti": 1.38, "Cr": -0.48, "Ir": -1.82}, "charges_of_unlike_sites_e": {"Ti1": 1.34, "Ti2": 1.39}, "mean_basin_volumes_Å3": {"Ti": 9.3, "Cr": 14.6, "Ir": 21.8}}, "ground_state": {"method": "r²SCAN", "program": "our DFT code", "energy_above_hull_meV_per_atom": 0, "magnetic_order": "none"}, "run_times": {"this_property": ["Our DFT code, r²SCAN single point with Bader charges (6 atoms, 1,080 k-points): 24 s on 4 vCPUs (AMD EPYC)."]}}